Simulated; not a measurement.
{"formula": "Ge3O4", "space_group": "P4_2/mbc", "property": "band gap", "method": {"name": "HSE06, without phonons or spin–orbit coupling, but for the values that name the coupling", "program": "dft", "known_error": "In our tests on 31 oxides and halides of Zn, Cd, Ga, In, Ge, Sn or Sb, HSE06's gap was nearly always narrower than the measured one, by 0.55 eV on average."}, "caution": "The crystal's structure or ground state is in some doubt; see the notes after the results.", "values": {"band_gap_eV": 3.18, "gap_type": "indirect", "valence_top_at": "M", "conduction_bottom_at": "Γ", "least_direct_gap_eV": 3.21, "least_direct_gap_at": "Γ", "band_gap_with_spin_orbit_eV": 3.18}, "structure": {"cell": {"a": 8.042, "c": 5.641}, "sites": [["Ge", "4d", 0, 0.5, 0.25], ["Ge", "8h", 0.1479, 0.1674, 0], ["O", "8g", 0.3318, 0.8318, 0.25], ["O", "8h", 0.1023, 0.6203, 0]], "relaxed_in": "r²SCAN", "starting_structure": "a guess, made by putting other elements into another crystal's structure, and relaxing or resizing it with learned potentials"}, "ground_state": {"method": "r²SCAN", "program": "dft", "energy_above_hull_meV_per_atom": 100, "band_gap_eV": 2.52, "magnetic_order": "none"}, "notes_on_the_results": {"notes": ["Spin–orbit coupling doesn't change the gap in r²SCAN on this structure, and so is taken not to change HSE06's.", "The remaining notes are on the crystal's structure and ground state.", "Learned potentials relaxed some other structures of this formula and put them higher, and DFT didn't calculate them, so one may still be lower."]}, "run_times": {"this_property": ["HSE06 single point with band energies (28 atoms, 36 k-points, bands at 1 k-point): 38 s on 16 vCPUs (AMD EPYC).", "r²SCAN+SOC single point with band energies (28 atoms, 24 k-points, with a search for the band edges over many further k-points): 16 s on 16 vCPUs (AMD EPYC).", "Together these used 14 vCPU-minutes.", "Of these, the runs added for a study of the band edges with spin–orbit coupling (methods run: r²SCAN+SOC) used 4.3 vCPU-minutes.", "A calculation may also rest on runs that weren't added for it."]}}